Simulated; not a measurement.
{"material": "amorphous Ge₃₀Si₈Te₄₆.₅Se₁₅.₅", "family": "chalcogenide glasses", "design": {"Ge": 30, "As": 0, "Sb": 0, "Si": 8, "Ga": 0, "chalcogens": {"Te": 75, "Se": 25}}, "nominal_atomic_percent": {"Ge": 30, "Si": 8, "Te": 46.5, "Se": 15.5}, "method": "One small cell of this glass, which a learned potential quenched from the melt. r²SCAN-D3 in the DFT code relaxed the atoms without spin, in a cell whose volume the potential had set, and HSE06 was run on the result. A gap lies between a cell's highest filled and lowest empty levels at Γ. The gap without tail states leaves about four orbitals per hundred atoms out of each band. The formation energy is from the elements' crystals, with no correction. The quench is many orders of magnitude faster than any real melt's, and the glass has no hydrogen or pores, so a deposited film may be denser or lighter. This composition may crystallise or unmix when it is really melted. In tests r²SCAN-D3 lowered the potential's resting cells by 20 to 75 meV/atom, so the potential's structures are approximate.", "check_against_measurements": "None of these values has been checked against measurements.", "atoms_in_the_cell": {"Ge": 24, "Se": 12, "Si": 7, "Te": 37}, "shows_crystalline_order": false, "formation_energy_ev_per_atom": -0.041, "r2scan_gap_ev": 0.359, "r2scan_gap_without_tail_states_ev": 1.102, "hse06_gap_ev": 0.56, "hse06_gap_without_tail_states_ev": 1.455, "relaxation": {"converged": true, "steps": 20, "energy_change_ev": -2.312, "largest_force_left_ev_per_angstrom": 0.023}, "structure_from_the_learned_potential": {"cubic_cell_side_angstrom": 13.828, "positions_angstrom": {"Ge": [[10.31, 7.335, 4.042], [9.19, 10.879, 9.117], [2.225, 10.467, 1.024], [2.76, 4.526, 6.268], [4.597, 2.869, 6.211], [7.224, 9.935, 7.788], [8.062, 8.932, 1.621], [9.301, 1.751, 3.483], [3.446, 3.674, 11.262], [3.661, 13.233, 9.832], [10.388, 2.427, 10.356], [4.791, 4.158, 0.453], [9.764, 6.009, 9.104], [8.349, 10.415, 4.461], [13.219, 4.968, 9.957], [13.703, 11.406, 10.945], [9.986, 9.059, 12.034], [5.703, 6.995, 9.662], [11.441, 3.368, 6.839], [10.171, 12.701, 11.885], [12.461, 4.173, 3.136], [1.104, 5.928, 13.054], [1.314, 1.004, 4.404], [3.026, 12.855, 12.33]], "Se": [[2.03, 12.152, 8.364], [3.681, 6.504, 5.268], [11.577, 12.771, 2.313], [1.911, 8.322, 8.228], [3.852, 3.76, 2.625], [0.276, 7.934, 4.961], [6.533, 3.99, 5.299], [6.806, 11.411, 5.939], [3.412, 10.139, 5.629], [8.06, 11.239, 2.237], [9.895, 0.514, 5.456], [0.082, 10.248, 2.07]], "Si": [[6.051, 3.393, 3.162], [2.31, 8.171, 5.978], [11.419, 12.878, 4.595], [5.033, 2.268, 8.491], [3.151, 10.234, 7.899], [0.911, 8.239, 2.779], [10.64, 0.918, 1.652]], "Te": [[12.439, 2.557, 1.047], [8.101, 11.071, 11.585], [4.658, 1.922, 12.95], [7.613, 7.009, 11.691], [9.2, 0.801, 13.39], [11.885, 11.046, 12.994], [6.056, 4.047, 9.934], [7.364, 7.316, 7.511], [9.949, 4.371, 4.045], [10.694, 13.115, 9.328], [6.24, 8.457, 13.635], [10.795, 10.514, 5.387], [0.804, 3.462, 12.304], [7.201, 4.667, 1.31], [3.835, 0.631, 5.136], [3.741, 6.162, 12.841], [12.765, 2.248, 9.024], [2.205, 5.104, 8.755], [2.147, 10.216, 12.219], [6.835, 1.007, 2.964], [7.555, 7.859, 4.037], [12.017, 5.955, 7.545], [0.518, 3.485, 5.063], [9.012, 3.398, 8.195], [6.069, 0.038, 8.881], [3.483, 12.68, 1.664], [13.694, 6.236, 1.605], [5.145, 10.136, 9.472], [10.821, 4.924, 11.467], [13.651, 13.113, 5.737], [3.345, 8.403, 2.154], [1.28, 0.542, 1.821], [2.609, 1.866, 9.199], [10.364, 7.806, 1.348], [13.783, 7.391, 11.301], [10.947, 8.978, 9.495], [0.587, 13.81, 11.907]]}}, "structure_relaxed_by_dft": {"cubic_cell_side_angstrom": 13.828, "positions_angstrom": {"Ge": [[10.185, 7.309, 3.86], [9.152, 10.652, 9.455], [2.559, 10.457, 1.216], [2.502, 4.488, 6.365], [4.398, 2.871, 6.19], [7.228, 10.029, 7.97], [7.94, 8.972, 1.575], [9.293, 1.628, 3.273], [3.294, 3.724, 11.149], [3.835, 13.288, 9.92], [9.882, 2.56, 10.302], [4.626, 4.369, 0.376], [9.654, 6.074, 8.952], [8.138, 10.39, 4.51], [13.082, 4.77, 9.964], [0.484, 11.246, 11.032], [11.217, 8.283, 11.843], [5.548, 7.057, 9.687], [11.16, 3.135, 7.144], [10.412, 12.6, 11.787], [12.523, 4.348, 3.73], [0.946, 6.097, 12.985], [1.272, 0.78, 4.39], [3.435, 13.07, 12.488]], "Se": [[2.265, 12.349, 8.249], [3.484, 6.407, 5.273], [11.469, 12.567, 2.107], [1.873, 8.625, 8.182], [3.695, 3.768, 2.523], [0.245, 8.151, 4.951], [6.289, 4.018, 5.228], [6.951, 11.59, 6.16], [3.714, 10.008, 5.589], [7.688, 11.252, 2.342], [9.877, 0.265, 5.208], [0.28, 10.183, 1.857]], "Si": [[5.906, 3.513, 3.047], [2.304, 8.231, 5.98], [11.427, 12.632, 4.394], [4.969, 2.362, 8.454], [3.272, 10.392, 7.814], [1.0, 8.237, 2.782], [10.909, 0.889, 1.628]], "Te": [[12.76, 2.607, 1.657], [8.358, 11.011, 11.919], [4.593, 2.09, 12.921], [7.459, 7.186, 11.741], [9.966, 1.045, 13.091], [12.168, 10.901, 12.729], [6.137, 4.188, 9.803], [7.2, 7.5, 7.439], [9.823, 4.059, 4.154], [10.413, 12.939, 9.16], [6.093, 8.747, 13.626], [10.688, 10.246, 5.158], [0.724, 3.593, 12.242], [6.976, 5.095, 1.388], [3.798, 0.563, 5.147], [3.546, 6.426, 12.824], [12.426, 2.118, 9.337], [1.917, 5.229, 8.698], [2.73, 10.299, 12.4], [6.818, 1.164, 2.588], [7.404, 7.851, 3.978], [11.818, 5.71, 7.299], [0.332, 2.952, 5.631], [8.585, 3.291, 7.965], [6.159, 0.191, 8.862], [3.587, 12.664, 2.072], [13.778, 6.221, 1.636], [5.18, 10.319, 9.563], [10.525, 5.044, 11.406], [13.637, 12.735, 5.631], [3.494, 8.321, 2.435], [1.303, 0.488, 1.755], [2.628, 1.787, 9.338], [10.3, 7.956, 1.267], [0.025, 7.749, 11.184], [10.934, 8.767, 9.181], [0.915, 13.807, 11.997]]}}, "run_times": ["a learned potential's quench at 0.5 K/ps in LAMMPS, 4 melts to a run, 4 runs (400 atoms): 4,758 to 5,033 s each on 4 vCPUs (AMD EPYC, Intel Xeon).", "a learned potential's quench of 6 small cells in LAMMPS (79 atoms): 233 s on 4 vCPUs (Intel Xeon).", "r²SCAN-D3 relaxation, 6 runs (79 to 82 atoms): 111 to 689 s each on 16 vCPUs (AMD EPYC, Intel Xeon).", "r²SCAN-D3 single point, 6 runs (79 to 82 atoms): 10 to 24 s each on 16 vCPUs (AMD EPYC, Intel Xeon).", "HSE06 single point, 6 runs (79 to 82 atoms): 31 to 88 s each on 16 vCPUs (AMD EPYC, Intel Xeon)."]}